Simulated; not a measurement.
{"title": "Diffusion of H through Nb, as an interstitial", "series": ["H in elemental metals, between the sites", "Light impurities in Nb, between the sites"], "method": "Plane-wave PAW DFT in VASP 6.6.1, in a neutral periodic cell of the ideal crystal, of fixed size, with no spin–orbit coupling. The supercells have no spin, though PBEsol tested the guest's main structures for a moment. The learned potentials PET-OMat-S 1.0 and PET-MAD-S 1.6 proposed structures and shaped the optimiser's steps, and give none of the values. r²SCAN relaxed them with quicker settings: a coarse 2×2×2 k-mesh, a smearing of 0.2 eV, a cutoff of 400 eV, and softer PAW datasets, some with fewer semicore shells. Those also gave the guest's force constants, by central differences with the host held still. Its final energies are single points at 500 eV, with the recommended or harder datasets, on a 4×4×4 mesh in the coarse mesh's density (Harris's energy), extrapolated from a smearing of 0.1 eV to none. For those each structure was given any symmetry that it had within 0.1 Å, and stretched to those datasets' lattice, which was relaxed at 800 eV. r²SCAN+rVV10, PBEsol and RPBE gave single points at those structures on the coarse mesh, stretched to each one's own lattice (for r²SCAN+rVV10 only to first order, by the pressure), and take r²SCAN's correction for the mesh and its force constants. Each relaxed its own gases and elements.", "search": "Between them the potentials found 3 forms and tried 66 paths. r²SCAN's runs on those that could matter numbered 3 for single points, 2 for relaxations and 1 for searches for saddles. Each new saddle that converged was followed down to its ends. Twenty random cases were searched again, harder and from another seed but with the same potentials. They gave no path that was over 0.02 eV (1%) lower. The guest may push out a host atom that stays near, but the crystal has no other defect. In a real film, grain boundaries are often much faster than the lattice.", "definitions": "A migration barrier is the highest saddle of the lowest path found on which the guest can travel without end in those directions, over its lowest form. Directions are on the conventional cell's three axes. The diffusivity is a lone interstitial's, from harmonic transition-state theory for each hop found, summed over the crystal's network of them. It counts only the guest's own vibrations, and leaves out the host's, tunnelling, recrossing, expansion, melting and changes of phase. The theory fails where a barrier is under a few kT, and an error of 0.1 eV is 0.75 decades at 400 °C. The activation energy and D₀ are those of the tangent to ln D against 1/kT. The permeability is the interstitials' steady flux times a film's thickness, with 1 bar of each named gas on one side and no guest on the other. It assumes a dilute solution, surfaces in equilibrium with the gases, and that no compound of the guest forms, so under a reactive gas it's only a coefficient, to be scaled down to the guest's real activity. A relaxation volume is the defect's swelling of the crystal at a fixed shape: the rise in the cell's pressure times its volume, over the bulk modulus for an even scaling of the perfect crystal. A free crystal's can differ much where the crystal is anisotropic or its atoms shift under pressure, and a small one even in sign. The strain energy is roughly what the even swelling would release, and hasn't been taken off.", "known_errors": "The main method was set against measurements of hydrogen in metals: 7 activation energies were off by 22% on average (0.05 eV, at worst 0.19, and 5 too high), and their changes between hosts by 44%, with the right sign in 11 of the 12 large ones; 6 diffusivities were off by 0.3 decades on average (at worst 0.6, and 4 too high). That missed our marks for the activation energies. Any other quantity here is unchecked. In tests, a still finer mesh moved barriers by up to 0.04 eV (3%) in eight cases, harder datasets at 600 eV by up to 0.01 eV (1%) in six, and a self-consistent density by as much in five. The fine mesh's own correction can be 0.2 eV (about 10%), so the path that the coarse one chose may not be quite the lowest. The cell's size wasn't tested. Relaxation volumes come from the coarse mesh, and were up to 12% off for five interstitials, and probably about 20% for copper's vacancy, though one doubtful test gave 50%. A hop that seemed to lie well under the highest had only one single point, which can miss its top.", "doubts": ["Some of these results are doubtful; see the notes after them."], "host": {"name": "Nb", "structure": "body-centred cubic", "space_group": "Im-3m (229)", "r²SCAN lattice constants, Å": [3.302, 3.302, 3.302], "r²SCAN bulk modulus, under a uniform stretch with no relaxation, GPa": 174, "supercell": "108 sites, about 14 Å or more from their images"}, "traps": "In r²SCAN, a vacancy binds this guest by 0.32 eV. Such traps lower the effective diffusivity, but not the steady permeation by interstitials.", "values": {"migration barrier in all three dimensions, eV": {"static": {"r²SCAN": 0.15, "r²SCAN+rVV10": 0.15, "PBEsol": 0.15, "RPBE": 0.15}, "with zero-point energies": {"r²SCAN": 0.11, "r²SCAN+rVV10": 0.11, "PBEsol": 0.11, "RPBE": 0.1}}, "agreement": "r²SCAN, r²SCAN+rVV10, PBEsol and RPBE put the lowest static barrier from 0.15 to 0.15 eV, a spread of 0% of r²SCAN's value.", "diffusivity": {"log₁₀ D, with D in m²/s": {"100 °C": {"r²SCAN": -8.6, "r²SCAN+rVV10": -8.6, "PBEsol": -8.6, "RPBE": -8.6}, "400 °C": {"r²SCAN": -7.7, "r²SCAN+rVV10": -7.7, "PBEsol": -7.7, "RPBE": -7.7}, "800 °C": {"r²SCAN": -7.3, "r²SCAN+rVV10": -7.3, "PBEsol": -7.3, "RPBE": -7.3}}, "activation energy at 400 °C, eV": {"r²SCAN": 0.14, "r²SCAN+rVV10": 0.15, "PBEsol": 0.14, "RPBE": 0.14}, "log₁₀ D₀ at 400 °C, with D₀ in m²/s": {"r²SCAN": -6.7, "r²SCAN+rVV10": -6.7, "PBEsol": -6.7, "RPBE": -6.7}}, "r²SCAN's diffusivity of deuterium over that of H": {"100 °C": 0.65, "400 °C": 0.7, "800 °C": 0.71}, "log₁₀ of the permeability, in atoms m⁻¹ s⁻¹": {"under H₂": {"100 °C": {"r²SCAN": 23.4, "r²SCAN+rVV10": 23.8, "PBEsol": 23.9, "RPBE": 20.5}, "400 °C": {"r²SCAN": 21.5, "r²SCAN+rVV10": 21.8, "PBEsol": 21.8, "RPBE": 19.9}, "800 °C": {"r²SCAN": 20.7, "r²SCAN+rVV10": 20.8, "PBEsol": 20.9, "RPBE": 19.6}}}}, "the lowest form, in r²SCAN": {"form": "The guest lies 1.86 Å from the nearest site, which is one of Nb.", "guest's nearest atoms' distances, Å": {"Nb": [1.93, 1.93, 1.93, 1.93]}, "guest's Bader charge, e": -0.68, "guest's Bader volume, Å³": 4.4, "quanta of the guest's vibrations, meV": [126, 171, 171], "relaxation volume, Å³": 3.1, "strain energy of the fixed cell, eV": 0.0, "atoms around the guest (x y z from it, Å)": "Nb 0.00 -1.72 -0.87; Nb -1.72 0.00 0.87; Nb 0.00 1.72 -0.87; Nb 1.72 0.00 0.87; Nb 1.67 0.00 -2.51; Nb 0.00 -1.67 2.51; Nb 0.00 1.67 2.51; Nb -1.67 0.00 -2.51"}, "the highest saddle for travel in all three dimensions, in r²SCAN": {"on a hop in which": "the guest moves 1.17 Å", "form": "The guest lies 1.74 Å from the nearest site, which is one of Nb.", "guest's nearest atoms' distances, Å": {"Nb": [1.88, 1.88, 1.92, 2.39, 2.39]}, "guest's Bader charge, e": -0.66, "guest's Bader volume, Å³": 4.5, "quanta of the guest's vibrations across the path, meV": [156, 226], "relaxation volume, Å³": 3.2, "strain energy of the fixed cell, eV": 0.0, "atoms around the guest (x y z from it, Å)": "Nb 0.40 -1.79 -0.40; Nb 0.40 1.79 -0.40; Nb -1.35 0.00 1.35; Nb 2.01 0.00 1.28; Nb -1.28 0.00 -2.01; Nb 2.05 0.00 -2.05; Nb -2.96 1.67 -0.35; Nb 0.35 -1.67 2.96; Nb 0.35 1.67 2.96; Nb -2.96 -1.67 -0.35"}, "path": {"about": "These hops can be repeated without end, with any steps between forms that differ by under 0.35 Å, which are taken to have no barrier and aren't listed. Energies here are r²SCAN's with the quicker settings, which can be 0.1 eV or more off, over form A, which is the lowest. A form with no energy wasn't fully relaxed in DFT, and its shape may be a learned potential's.", "forms": {"A": {"energy, eV": 0.0, "form": "The guest lies 1.86 Å from the nearest site, which is one of Nb.", "guest's nearest atoms' distances, Å": {"Nb": [1.93, 1.93, 1.93, 1.93]}}}, "hops": [{"from": "A", "to": "A", "in which": "the guest moves 1.17 Å", "top, eV": 0.15}]}, "notes_on_the_results": {"doubts": ["With zero-point energies the barrier is under 2 kT at 400 °C, so the diffusivities are only rough."]}, "run_times": ["a perfect crystal, relaxed in r²SCAN in VASP, 3 runs (1 atoms): 56 to 108 s each on 32 vCPUs (AMD EPYC).", "a perfect crystal, relaxed in PBEsol in VASP, 2 runs (1 atoms): 35 to 43 s each on 32 vCPUs (AMD EPYC, Intel Xeon).", "a perfect crystal, relaxed in RPBE in VASP, 2 runs (1 atoms): 41 to 53 s each on 32 vCPUs (AMD EPYC).", "a perfect crystal, relaxed in r²SCAN+rVV10 in VASP, 2 runs (1 atoms): 99 to 102 s each on 32 vCPUs (AMD EPYC).", "a reference gas, relaxed in r²SCAN in VASP, with its vibrations (2 atoms): 197 s on 16 vCPUs (AMD EPYC).", "a reference gas, relaxed in PBEsol in VASP, with its vibrations (2 atoms): 195 s on 16 vCPUs (AMD EPYC).", "a reference gas, relaxed in RPBE in VASP, with its vibrations (2 atoms): 90 s on 16 vCPUs (AMD EPYC).", "a reference gas, relaxed in r²SCAN+rVV10 in VASP, with its vibrations (2 atoms): 550 s on 16 vCPUs (AMD EPYC).", "single points in r²SCAN and r²SCAN+rVV10 in VASP, with Bader charges by critic2, and r²SCAN's levels on the fine mesh, 3 runs (108 to 109 atoms): 8,755 to 13,766 s each on 32 vCPUs (AMD EPYC).", "a PBEsol single point in VASP, on the coarse mesh, 3 runs (108 to 109 atoms): 2,287 to 2,378 s each on 16 vCPUs (AMD EPYC).", "a RPBE single point in VASP, on the coarse mesh, 3 runs (108 to 109 atoms): 2,315 to 2,583 s each on 16 vCPUs (AMD EPYC).", "a search for forms and paths with the learned potential PET-OMat-S 1.0, which only proposes structures (109 atoms): 1,245 s on 8 vCPUs (AMD EPYC).", "a search for forms and paths with the learned potential PET-MAD-S 1.6, which only proposes structures (109 atoms): 662 s on 8 vCPUs (AMD EPYC).", "the choice of the next runs, with any further paths from the learned potential PET-OMat-S 1.0, 3 runs: 2 to 3 s each on 4 vCPUs (AMD EPYC, Intel Xeon).", "a r²SCAN single point in VASP, to screen a proposed structure, 3 runs (109 atoms): 3,128 to 6,642 s each on 16 vCPUs (AMD EPYC, Intel Xeon).", "a r²SCAN relaxation in VASP, with the guest's force constants, 2 runs (109 atoms): 3,647 to 14,265 s each on 32 vCPUs (AMD EPYC).", "a r²SCAN search for a saddle in VASP, with the guest's force constants and a descent to its ends (109 atoms): 5,986 s on 32 vCPUs (AMD EPYC).", "PBEsol single points in VASP, with and without spin, 2 runs (109 atoms): 3,679 to 4,888 s each on 16 vCPUs (AMD EPYC, Intel Xeon)."]}